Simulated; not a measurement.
{"formula": "Sr5Sn3F", "space_group": "I4/mcm", "property": "plasma frequency and Fermi velocity", "method": {"name": "r²SCAN", "program": "The DFT code and BoltzTraP2 26.3.1", "known_error": "In our tests on 28 metals, its plasma frequencies missed the measured ones by 13% in the median and were mostly too high, most of all in the magnets Fe and FeSn, at 1.7 and 2.6 times the measured."}, "notes": ["BoltzTraP2 interpolated the bands from 288 irreducible k-points. The sums over the Fermi surface are at 300 K, without spin–orbit coupling. The plasma frequency is Drude's, unscreened. All electrons are taken to have one mean free path λ, which isn't calculated. Correlations that make electrons heavier are left out.", "These are the figures of the magnetic order that is given, and can change much with that order."], "caution": "The crystal's structure or ground state is in some doubt; see the notes after the results.", "structure": {"cell": {"a": 8.583, "c": 16.093}, "sites": [["Sr", "4c", 0, 0, 0], ["Sr", "16l", 0.1614, 0.6614, 0.1524], ["Sn", "4a", 0, 0, 0.25], ["Sn", "8h", 0.3795, 0.8795, 0], ["F", "4b", 0, 0.5, 0.25]], "relaxed_in": "r²SCAN", "starting_structure": "a guess, made by putting other elements into another crystal's structure, and relaxing or resizing it with learned potentials"}, "values": {"plasma_frequency_eV": 1.16, "rms_fermi_velocity_1e5_m_per_s": 2.03, "resistivity_times_mean_free_path_1e-16_ohm_m2": 82.4, "lowest_plasma_frequency_eV": 0.95, "highest_plasma_frequency_eV": 1.49, "resistivity_times_mean_free_path_along_best_axis_1e-16_ohm_m2": 50.9, "resistivity_times_mean_free_path_along_worst_axis_1e-16_ohm_m2": 119, "spin_polarisation_of_current_percent": -59}, "ground_state": {"method": "r²SCAN", "program": "dft", "energy_above_hull_meV_per_atom": 0, "magnetic_order": "ferromagnetic", "kind_of_order_is_decided_in_this_method": false}, "notes_on_the_results": {"notes": ["The plasma frequency is 0.95 eV in the ab plane and 1.49 along c, with a root mean square of 1.16.", "The resistivity times λ is 119 × 10⁻¹⁶ Ω m² in the ab plane and 50.9 along c, with a harmonic mean of 82.4.", "The mean plasma frequency is 0.52 eV for the majority spin and 1.03 eV for the minority spin, which add in squares. In these sums the two spins have 0.10 and 0.30 states per eV and atom, with root-mean-square velocities of 1.81 and 2.10 × 10⁵ m/s. With one relaxation time, the current's spin polarisation is 59%, in favour of the minority spin.", "The remaining notes are on the crystal's structure and ground state.", "The magnetic order is undecided, since a rougher run with opposed spins, which are slight within the atomic spheres, ended near or below parallel spins and wasn't followed up. DFT often gives a metal weak moments that the real one lacks, so this one's may not be real."]}, "run_times": {"this_property": ["r²SCAN single point with band energies, 7 runs (18 atoms, 147 k-points, spin-polarised): from 31 s (bands at 20 k-points) to 2.4 min (bands at 320 k-points) on 16 vCPUs, summing to 9.9 min.", "BoltzTraP2, band interpolation and Boltzmann transport, 4 runs (18 atoms, 12 bands): from 3 s (20 irreducible k-points) to 3 s (288 irreducible k-points) on 4 vCPUs (AMD EPYC), summing to 12 s.", "Together these used 2.7 vCPU-hours."]}}